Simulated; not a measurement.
{"material": "P6₃/mmc Ta₂GaC(0001) on C2/c SnNb₂O₆(100)", "family": "metals on semiconductors and insulators", "design": {"substrate": "SnNb2O6", "film": "Ta2GaC", "fit": 1}, "method": "One abrupt interface between two stoichiometric slabs in vacuum, at 0 K, with the film strained to the substrate. Indices are on the axes of each space group's standard setting. Each crystal was relaxed beforehand in r²SCAN+rVV10 in VASP. The learned potential PET-MAD ranked its faces and endings, and with D3 chose the arrangement, and but for magnetic metals and some other magnets set the film's thinning and inner displacements and each slab's far face, which DFT holds as they are. r²SCAN+rVV10 in our DFT code (PAW, 480 eV, dipole correction) relaxed up to 6 Å on each side of the interface, and the same atoms of each slab alone, for up to three pairs of endings. The values are those of the pair with the highest work of separation less the cost of its two cuts, which is the potential's less what the bare slabs gain in DFT. Band edges are those of the unstrained bulk crystals in HSE06, plus any spin–orbit shift from r²SCAN in VASP, lined up by the atoms' potentials in each slab's middle, and followed to the interface along any field there.", "check_against_measurements": {"summary": "The barriers were compared with published measurements on 249 pairs, whatever face was measured and with a pair's two barriers related by its measured gap, and were 0.45 eV off for electrons and 0.53 for holes (root mean square), with the largest misses on wide gaps. Their differences between two substrates under one metal beat predicting none, though for electrons only narrowly without the gaps of over 5 eV, but those between two metals on one substrate didn't: they were 0.44 eV off against 0.38, though 70% of those measured at 0.2 eV or more had the right sign. The works were compared with those of 62 pairs, mostly from liquid drops on ceramics or glass and then raised by 28% (the median by which the solid metals' calculated surface energies exceed their liquids' measured surface tensions), and were 0.76 J/m² too high on average, most of all on nitrides, SiC and diamond, and their differences were worse than predicting none (1.04 against 0.54 J/m²). The dipole is unchecked. Where two metals' barriers were calculated to differ by 0.65 eV or more, the measured difference was typically a third of that, so a ranking of metals is the calculation's, and may not hold in real contacts. The 25 electron barriers that were calculated at 0.6 eV or less, with 1.5 eV or more for holes, were 0.5 eV too low on average. About a fifth of the library was added after this comparison: most of its magnets, ordered alloys and semimetals, every crystal of over 24 atoms, and those with Pr, Nd or a noble gas. Eleven electron barriers with those metals, seven of them Cr's, were then 0.77 eV off, or 0.43 without Cr on BN, which was 2.2 eV too low. Three more were stopped unfinished.", "properties": {"electron barrier": {"bar": "missed, with an error in a change of substrate of 0.63 eV, against a bar of 0.40 and 1.31 for predicting no change", "least_change_taken_as_resolved": "0.65 eV"}, "hole barrier": {"bar": "missed, with an error in a change of substrate of 0.80 eV, against a bar of 0.40 and 1.71 for predicting no change", "least_change_taken_as_resolved": "0.8 eV"}}, "failed": {"a barrier's change between two metals on one substrate": "an error of 0.44 eV, against a bar of 0.40 and 0.38 for predicting no change", "work of separation": "an error in a change of 1.04 J/m², against a bar of 0.45 and 0.54 for predicting no change"}}, "known_limit": "Against measurements of liquid metals on crystals with a gap, this method's works of separation did worse than predicting no change. They are those of ideal, clean faces, and can be many times the measured ones, above all on diamond, SiC and nitrides. Our DFT code often warns that a k-mesh, which is shifted off Γ, lacks the crystal's symmetry. For 107 bulk crystals with that warning, the HSE06 gaps were within 0.1 eV of VASP's. Its effect on the slabs is untested.", "warnings": ["Nothing tests how far the two crystals would react in time, or whether this interface could be grown. Other faces, endings or oxygen contents can give very different values."], "caution": "Some of these results are doubtful; see the notes after them.", "substrate": {"formula": "SnNb2O6", "space_group": "C2/c", "lattice_lengths_A": [17.081, 4.876, 5.55], "face": "(100)", "cells_in_the_ending": 1, "outer_planes_before_relaxing": "Sn, O₂ at 1.2 Å, O₂ at 2.4 Å, Nb₂ at 2.9 Å (the cut goes through a plane of Sn₂, and leaves it partly filled, with Sn)", "on_the_relaxed_bare_face": "each element's outermost atom lies at a depth of 0.0 Å for Sn, 0.8 Å for O and 2.4 Å for Nb", "hse06_gap_eV": 2.48, "r2scan_rvv10_gap_without_spin_orbit_coupling_eV": 1.91, "spin_orbit_coupling_included": true, "bare_ionisation_energy_eV": 5.57, "bare_electron_affinity_eV": 3.09}, "film": {"formula": "Ta2GaC", "space_group": "P6_3/mmc", "lattice_lengths_A": [3.097, 3.097, 13.534], "face": "(0001)", "cells_in_the_ending": 1, "outer_planes_before_relaxing": "Ta, C at 1.2 Å, Ta at 2.5 Å", "on_the_relaxed_bare_face": "each element's outermost atom lies at a depth of 0.0 Å for Ta, 1.1 Å for C and 4.4 Å for Ga", "note": "The lattice lengths are the unstrained crystal's, and the bare levels the strained film's.", "bare_work_function_eV": 5.01}, "fit": "6 cells of Ta₂GaC(0001) on 2 of SnNb₂O₆(100), with [1-100] along [001], in 54.1 Å² and 156 atoms; the film is strained by +5.0% and +3.5% in the plane and −4.3% along its normal", "values": {"electron_barrier_eV": 0.32, "hole_barrier_eV": 2.16, "work_of_separation_J_per_m2": 1.14, "shortest_distance_across_A": 2.15, "interface_dipole_eV": 1.6}, "standard_errors": {"electron_barrier_eV": 0.2, "hole_barrier_eV": 0.2, "interface_dipole_eV": 0.2}, "definitions": {"electron_barrier_eV": "The substrate's conduction edge less the Fermi level.", "hole_barrier_eV": "The Fermi level less the substrate's valence edge.", "work_of_separation_J_per_m2": "The energy to part the interface into two relaxed slabs, with the film still strained.", "shortest_distance_across_A": "The shortest distance between an atom of the substrate and one of the film.", "interface_dipole_eV": "How far joining raises the film's levels against the substrate's, from where a common vacuum level puts them.", "standard_errors": "Rough allowances for tied endings, a field in a slab, charge in r²SCAN's bands or a semimetal's gap on the k-mesh. They aren't statistical, and leave out the method's own error."}, "search": ["the learned potential PET-MAD, with D3's dispersion, relaxed 32 placings of 2 pairs of endings, and has a work of separation of 1.48 J/m² for this one", "SnNb₂O₆ ends, before relaxing and in one cell of its face, in Sn, O₂ at 1.2 Å, O₂ at 2.4 Å, Nb₂ at 2.9 Å (the cut goes through a plane of Sn₂, and leaves it partly filled, with Sn)", "Ta₂GaC ends, before relaxing and in one cell of its face, in Ta, C at 1.2 Å, Ta at 2.5 Å"], "other_endings": ["in the same DFT with Ta₂GaC ending in Ga, Ta at 2.1 Å, which ranks 0.37 J/m² behind: electron barrier 1.07 eV, hole barrier 1.41 eV, dipole +0.19 eV and work of separation 0.83 J/m², with a bare work function of 4.34 eV for Ta₂GaC and Ga–Sn nearest across (its joined cell's furthest atom, of Sn, moved 1.10 Å)"], "bonding": "shortest distance across 2.15 Å (Ta–O, the film's atom first); contacts within 1.17 times their covalent radii and 0.7 Å of both atoms' shortest: Ta–O 7.4 per nm² at 2.15–2.49 Å, Ta–Sn 5.5 per nm² at 2.54–2.86 Å", "structure": {"cell_A": [[0.0, 5.55, 0.0], [-9.753, 0.0, 0.0], [0.0, 0.0, 50.4]], "symbols": "Sn O O O O Nb Nb O O O O Nb Nb O O O O Sn Sn O O O O Nb Nb O O O O Nb Nb O O O O Sn Sn O O O O Nb Nb O O O O Nb Nb O O O O Sn Sn O O O O Nb Nb O O O O Nb Nb O O O O Sn Sn O O O O Nb Nb O O O O Nb Nb O O O O Sn Sn O O O O Nb Nb O O O O Nb Nb O O O O Sn Ga Ta C Ta Ga Ta C Ta Ga Ta C Ta Ga Ta C Ta Ga Ta C Ta Ga Ta C Ta Ga Ta C Ta Ga Ta C Ta Ga Ta C Ta Ga Ta C Ta Ga Ta C Ta Ga Ta C Ta", "substrate_atoms": 108, "positions_from_the_learned_potential_A": [[-3.87, 0.71, 6.56], [-2.9, 4.57, 7.33], [-2.26, 1.7, 7.45], [-4.77, 2.81, 8.5], [-0.08, 0.15, 8.41], [-3.61, 4.15, 8.97], [-1.34, 1.46, 9.0], [-2.69, 0.39, 9.89], [-2.16, 3.18, 9.86], [-4.62, 4.39, 10.87], [-0.28, 1.6, 10.93], [-3.71, 0.62, 11.77], [-1.17, 3.4, 11.77], [-2.64, 2.05, 12.23], [-2.24, 4.83, 12.23], [-4.49, 0.19, 13.43], [-0.39, 2.97, 13.43], [-1.14, 1.09, 14.66], [-3.74, 3.86, 14.66], [-0.39, 4.76, 15.9], [-4.49, 1.98, 15.9], [-2.24, 2.9, 17.1], [-2.64, 0.12, 17.1], [-1.17, 4.33, 17.56], [-3.71, 1.55, 17.56], [-0.31, 0.59, 18.41], [-4.57, 3.37, 18.41], [-2.13, 4.51, 19.46], [-2.75, 1.73, 19.46], [-1.27, 0.77, 20.31], [-3.61, 3.55, 20.31], [-0.2, 2.2, 20.77], [-4.67, 4.98, 20.77], [-2.05, 0.34, 21.96], [-2.83, 3.12, 21.96], [-3.58, 1.24, 23.2], [-1.3, 4.01, 23.2], [-2.83, 4.91, 24.44], [-2.05, 2.13, 24.44], [-4.67, 3.05, 25.64], [-0.2, 0.27, 25.64], [-3.59, 4.5, 26.07], [-1.3, 1.74, 26.09], [-2.75, 0.76, 26.99], [-2.11, 3.53, 26.97], [-4.52, 4.65, 28.05], [-0.39, 1.84, 28.1], [-3.71, 0.87, 28.92], [-1.07, 3.59, 28.85], [-2.75, 2.44, 29.32], [-2.26, 5.08, 29.41], [-4.41, 0.57, 30.69], [-0.34, 3.42, 30.65], [-3.52, 3.94, 30.8], [-8.75, 0.71, 6.56], [-7.78, 4.57, 7.33], [-7.14, 1.7, 7.45], [-9.64, 2.81, 8.5], [-4.96, 0.15, 8.41], [-8.49, 4.15, 8.97], [-6.22, 1.46, 9.0], [-7.57, 0.39, 9.89], [-7.04, 3.18, 9.86], [-9.5, 4.39, 10.87], [-5.16, 1.6, 10.93], [-8.58, 0.62, 11.77], [-6.05, 3.4, 11.77], [-7.52, 2.05, 12.23], [-7.11, 4.83, 12.23], [-9.37, 0.19, 13.43], [-5.26, 2.97, 13.43], [-6.02, 1.09, 14.66], [-8.61, 3.86, 14.66], [-5.26, 4.76, 15.9], [-9.37, 1.98, 15.9], [-7.11, 2.9, 17.1], [-7.52, 0.12, 17.1], [-6.05, 4.33, 17.56], [-8.58, 1.55, 17.56], [-5.18, 0.59, 18.41], [-9.45, 3.37, 18.41], [-7.01, 4.51, 19.46], [-7.62, 1.73, 19.46], [-6.14, 0.77, 20.31], [-8.48, 3.55, 20.31], [-5.08, 2.2, 20.77], [-9.55, 4.98, 20.77], [-6.93, 0.34, 21.96], [-7.7, 3.12, 21.96], [-8.46, 1.24, 23.2], [-6.17, 4.01, 23.2], [-7.7, 4.91, 24.44], [-6.93, 2.13, 24.44], [-9.55, 3.05, 25.64], [-5.08, 0.27, 25.64], [-8.54, 4.54, 26.05], [-6.15, 1.7, 26.06], [-7.63, 0.78, 26.98], [-7.0, 3.54, 26.91], [-9.46, 4.67, 28.06], [-5.24, 1.82, 28.04], [-8.56, 0.89, 28.88], [-5.99, 3.59, 28.62], [-7.7, 2.53, 29.24], [-7.11, 5.07, 29.23], [-8.86, 0.63, 30.75], [-5.56, 3.33, 30.51], [-8.0, 3.95, 30.85], [-9.65, 1.46, 43.84], [-1.53, 0.55, 41.77], [-9.66, 5.18, 40.59], [-9.66, 1.48, 39.4], [-1.53, 0.56, 37.34], [-9.59, 1.47, 35.27], [-9.64, 5.14, 34.03], [-1.58, 0.55, 33.09], [-3.15, 1.46, 43.84], [-4.78, 0.55, 41.77], [-3.15, 5.18, 40.59], [-3.16, 1.48, 39.4], [-4.78, 0.56, 37.34], [-3.2, 1.47, 35.36], [-3.19, 5.22, 34.22], [-4.68, 0.58, 32.81], [-1.53, 4.24, 43.84], [-3.15, 3.32, 41.77], [-1.53, 2.4, 40.59], [-1.53, 4.26, 39.4], [-3.16, 3.34, 37.34], [-1.47, 4.27, 35.33], [-1.48, 2.36, 34.26], [-3.09, 3.32, 33.24], [-6.4, 1.46, 43.84], [-8.03, 0.55, 41.77], [-6.4, 5.18, 40.59], [-6.41, 1.48, 39.4], [-8.03, 0.56, 37.34], [-6.44, 1.47, 35.18], [-6.41, 5.21, 33.92], [-8.14, 0.6, 32.8], [-4.78, 4.24, 43.84], [-6.41, 3.32, 41.77], [-4.78, 2.4, 40.59], [-4.78, 4.26, 39.4], [-6.41, 3.34, 37.34], [-4.87, 4.29, 35.26], [-4.79, 2.36, 34.13], [-6.26, 3.33, 32.82], [-8.03, 4.24, 43.84], [-9.66, 3.32, 41.77], [-8.03, 2.4, 40.59], [-8.03, 4.26, 39.4], [-9.66, 3.34, 37.34], [-8.01, 4.25, 35.16], [-8.04, 2.44, 33.93], [-0.07, 3.28, 32.88]], "relaxed_positions_A": [[-3.87, 0.71, 6.56], [-2.9, 4.57, 7.33], [-2.26, 1.7, 7.45], [-4.77, 2.81, 8.5], [-0.08, 0.15, 8.41], [-3.61, 4.15, 8.97], [-1.34, 1.46, 9.0], [-2.69, 0.39, 9.89], [-2.16, 3.18, 9.86], [-4.62, 4.39, 10.87], [-0.28, 1.6, 10.93], [-3.71, 0.62, 11.77], [-1.17, 3.4, 11.77], [-2.64, 2.05, 12.23], [-2.24, 4.83, 12.23], [-4.49, 0.19, 13.43], [-0.39, 2.97, 13.43], [-1.14, 1.09, 14.66], [-3.74, 3.86, 14.66], [-0.39, 4.76, 15.9], [-4.49, 1.98, 15.9], [-2.24, 2.9, 17.1], [-2.64, 0.12, 17.1], [-1.17, 4.33, 17.56], [-3.71, 1.55, 17.56], [-0.31, 0.59, 18.41], [-4.57, 3.37, 18.41], [-2.13, 4.51, 19.46], [-2.75, 1.73, 19.46], [-1.27, 0.77, 20.31], [-3.61, 3.55, 20.31], [-0.2, 2.2, 20.77], [-4.67, 4.98, 20.77], [-2.05, 0.34, 21.96], [-2.83, 3.12, 21.96], [-3.58, 1.24, 23.2], [-1.3, 4.01, 23.2], [-2.83, 4.91, 24.44], [-2.05, 2.13, 24.44], [-4.67, 3.05, 25.64], [-0.2, 0.27, 25.64], [-3.59, 4.5, 26.08], [-1.29, 1.73, 26.11], [-2.74, 0.75, 27.01], [-2.12, 3.54, 26.98], [-4.51, 4.65, 28.04], [-0.37, 1.83, 28.08], [-3.7, 0.87, 28.94], [-1.06, 3.57, 28.84], [-2.74, 2.43, 29.38], [-2.29, 5.04, 29.45], [-4.43, 0.54, 30.68], [-0.31, 3.41, 30.64], [-3.51, 3.95, 30.83], [-8.75, 0.71, 6.56], [-7.78, 4.57, 7.33], [-7.14, 1.7, 7.45], [-9.64, 2.81, 8.5], [-4.96, 0.15, 8.41], [-8.49, 4.15, 8.97], [-6.22, 1.46, 9.0], [-7.57, 0.39, 9.89], [-7.04, 3.18, 9.86], [-9.5, 4.39, 10.87], [-5.16, 1.6, 10.93], [-8.58, 0.62, 11.77], [-6.05, 3.4, 11.77], [-7.52, 2.05, 12.23], [-7.11, 4.83, 12.23], [-9.37, 0.19, 13.43], [-5.26, 2.97, 13.43], [-6.02, 1.09, 14.66], [-8.61, 3.86, 14.66], [-5.26, 4.76, 15.9], [-9.37, 1.98, 15.9], [-7.11, 2.9, 17.1], [-7.52, 0.12, 17.1], [-6.05, 4.33, 17.56], [-8.58, 1.55, 17.56], [-5.18, 0.59, 18.41], [-9.45, 3.37, 18.41], [-7.01, 4.51, 19.46], [-7.62, 1.73, 19.46], [-6.14, 0.77, 20.31], [-8.48, 3.55, 20.31], [-5.08, 2.2, 20.77], [-9.55, 4.98, 20.77], [-6.93, 0.34, 21.96], [-7.7, 3.12, 21.96], [-8.46, 1.24, 23.2], [-6.17, 4.01, 23.2], [-7.7, 4.91, 24.44], [-6.93, 2.13, 24.44], [-9.55, 3.05, 25.64], [-5.08, 0.27, 25.64], [-8.52, 4.52, 26.07], [-6.16, 1.7, 26.08], [-7.62, 0.77, 26.99], [-7.0, 3.54, 26.91], [-9.45, 4.66, 28.04], [-5.23, 1.79, 28.02], [-8.56, 0.86, 28.91], [-5.96, 3.55, 28.63], [-7.66, 2.49, 29.27], [-7.14, 5.02, 29.27], [-8.84, 0.61, 30.77], [-5.53, 3.33, 30.5], [-8.0, 3.91, 30.83], [-9.69, 1.44, 43.88], [-1.56, 0.53, 41.81], [-9.69, 5.15, 40.63], [-9.69, 1.46, 39.44], [-1.56, 0.54, 37.38], [-9.63, 1.46, 35.29], [-9.67, 5.15, 34.06], [-1.61, 0.53, 33.09], [-3.19, 1.44, 43.88], [-4.81, 0.53, 41.81], [-3.19, 5.15, 40.63], [-3.19, 1.46, 39.44], [-4.81, 0.54, 37.38], [-3.22, 1.44, 35.38], [-3.23, 5.2, 34.22], [-4.73, 0.54, 32.84], [-1.56, 4.21, 43.88], [-3.19, 3.3, 41.81], [-1.56, 2.38, 40.63], [-1.56, 4.23, 39.44], [-3.19, 3.31, 37.38], [-1.51, 4.25, 35.36], [-1.53, 2.33, 34.26], [-3.14, 3.3, 33.26], [-6.44, 1.44, 43.88], [-8.06, 0.53, 41.81], [-6.44, 5.15, 40.63], [-6.44, 1.46, 39.44], [-8.07, 0.54, 37.38], [-6.46, 1.46, 35.21], [-6.46, 5.2, 33.97], [-8.17, 0.61, 32.81], [-4.81, 4.21, 43.88], [-6.44, 3.3, 41.81], [-4.81, 2.38, 40.63], [-4.82, 4.23, 39.44], [-6.44, 3.31, 37.38], [-4.89, 4.26, 35.3], [-4.81, 2.31, 34.15], [-6.3, 3.3, 32.87], [-8.06, 4.21, 43.88], [-9.69, 3.3, 41.81], [-8.06, 2.38, 40.63], [-8.07, 4.23, 39.44], [-9.69, 3.31, 37.38], [-8.06, 4.24, 35.19], [-8.07, 2.43, 33.99], [-0.11, 3.27, 32.91]], "largest_force_eV_per_A": 0.02}, "notes_on_the_results": {"warnings": ["SnNb₂O₆'s bare levels, and so the dipole, are those of its partly filled plane, and may be far from a real surface's. So may the line-up, where the crystals hardly bond.", "The Fermi level has reached r²SCAN's own conduction band, whose carriers hold it back, so the barriers are less sure. The edges are read just behind the relaxed atoms."]}, "run_times": ["structure search with the learned potential PET-MAD and D3 (156 atoms): 504 s on 16 vCPUs (AMD EPYC).", "r²SCAN+rVV10 potentials and edges of a bulk crystal in our DFT code (18 atoms): 25 s on 16 vCPUs (Intel Xeon).", "HSE06 band edges of a bulk crystal in our DFT code (18 atoms): 12 s on 60 vCPUs (AMD EPYC).", "r²SCAN+rVV10 relaxation of a slab in our DFT code, 5 runs (48 to 156 atoms): 46 to 920 s each on 16 vCPUs (AMD EPYC).", "r²SCAN+rVV10 single point of a slab in our DFT code, 2 runs (156 atoms): 188 to 331 s each on 60 vCPUs (Intel Xeon).", "r²SCAN+rVV10 single point of a slab in our DFT code, 3 runs (48 to 108 atoms): 22 to 363 s each on 16 vCPUs (AMD EPYC, Intel Xeon)."]}